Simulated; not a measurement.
{"property": "ideal tensile strength", "host": "TiN", "host_structure": "rock-salt", "load": "tension along [1 0 0]", "guest": "Cu on 1 of 8 Ti sites", "cell": "Ti7CuN8", "series": ["The ideal strength of rock-salt TiN in tension along [1 0 0], with a guest on 1 of 8 Ti sites", "The ideal strength of rock-salt TiN in tension along [1 0 0], by its share of Cu on Ti sites"], "definition": "The crystal is stretched along [1 0 0], which is z, with its atoms and the other five stresses relaxed. The x axis is along [0 1 1]. The guests form an ordered, neutral superlattice, whether or not so much would dissolve. Its planes of guests can set the peak, so a random solution's strength may be quite different. The ideal strength is the first peak of the true stress against the engineering strain, along a path that keeps the cell's periodicity and the symmetry that the load leaves. It is an upper bound for a crystal with no defects, and real ones usually fail far below it.", "method": "r²SCAN, PBEsol and RPBE each relaxed the crystal and followed its own path, in VASP 6.6.1 (a patched build), in a cell of 16 atoms with 729 k-points and Methfessel–Paxton smearing of 0.2 eV. All values are from plane waves to 600 eV and the PAW datasets Ti_sv_GW, Cu_GW and N_GW_new. Stresses were corrected for the basis's Pulay stress. An optimiser of ours relaxed whatever the load's symmetry leaves free, until what was left should change the stress by about 1% or 0.02 GPa, though a point, even the peak, can be some 6% high where the crystal is about to give way. The highest point was then nudged, within that symmetry, and relaxed again more tightly. A fall of under 2% or 0.12 GPa isn't counted as a peak. The peak is the highest calculated point, so its strain can be off by half a step, and its stress can be about 2% low. The runs had no spin, and at the highest stress a start from parallel moments found no lower state. With no load, the cell was also relaxed from a shake, which lowered it by 0.04 eV and was kept. The pure host that it's compared with was followed in the same supercell, with only the symmetry of the guest's site, so that it too can give way by a soft phonon that those allow. The pure host's path, on its own usual k-mesh, was tested near its highest stress, and further back if it was unstable there. The test took the phonons by finite displacements (Phonopy), at the 16 wavevectors of a supercell of 32 atoms with 216 k-points, and long waves in every direction from the elastic constants under that stress. It misses instabilities at other wavevectors, and any that has healed by that strain. Wavevectors are in the conventional cell's reciprocal vectors. There is no spin–orbit coupling, zero-point motion or temperature.", "known_errors": "Values of this sort haven't been checked against measurements. In a sample of cases, a finer k-mesh with less smearing moved most peaks by under 1%, but several metals' by up to 7%. Where a curve pauses, the mesh can also decide whether that pause counts as the first peak, and so change the value severalfold. Single points in a second code, our DFT code, on the same structures gave most peak stresses within 2%, and all over 1 GPa within 6%. A metal's first slope is less certain than its peak. In tests of a metal with a guest, the finer mesh moved changes from the pure host of under 20% by up to 2 percentage points, so a smaller change means little.", "doubts": ["Some of these results are doubtful; see the notes after them."], "peak_stress_GPa": {"r2SCAN": 18.8, "PBEsol": 21.1, "RPBE": 14.8}, "agreement": "The methods span 6.3 GPa, or 35% of their mean size.", "strain_at_the_peak_percent": {"r2SCAN": 8.8, "PBEsol": 10.0, "RPBE": 8.2}, "how_the_path_ends": {"r2SCAN": "The stress passes through a smooth peak. Followed on to a strain of 15.0%, it didn't climb clearly higher.", "PBEsol": "The stress passes through a smooth peak.", "RPBE": "The stress passes through a smooth peak. Followed on to a strain of 14.1%, it didn't climb clearly higher."}, "earlier_instability": "Whether a distortion that the path forbids sets in earlier wasn't tested. In r²SCAN, in the pure host, the path becomes unstable at about 7.6% strain and 28.1 GPa, which is 83% of its highest stress of 34.1 in its own cell, by a soft phonon at q = (0.5, 0, -0.5). So the guest's cell may not reach its peak either.", "pure_host_peak_stress_on_the_same_k_points_GPa": {"r2SCAN": 34.0, "PBEsol": 35.5, "RPBE": 28.3}, "change_from_the_pure_host_percent": {"r2SCAN": -44.6, "PBEsol": -40.6, "RPBE": -47.9}, "agreement_on_the_change": "The methods agree on the sign. They span 7.3 percentage points, or 16% of their mean size.", "unstrained_crystal": {"space_group": "R3m (160)", "conventional_cell_to_which_the_indices_refer_as_a_mean_over_the_supercell": {"r2SCAN": {"a_ang": 4.241, "alpha": 90.05, "beta": 90.05, "gamma": 89.95}, "PBEsol": {"a_ang": 4.214, "alpha": 90.07, "beta": 90.07, "gamma": 89.93}, "RPBE": {"a_ang": 4.287, "alpha": 90.07, "beta": 90.07, "gamma": 89.93}}, "volume_that_the_guest_adds_good_to_about_1_r2SCAN_ang3": 1.0, "structure_r2SCAN": {"cell_ang": [[5.995, 0.0, 0.0], [-2.997, 3.0, 4.237], [-2.997, -3.0, 4.245]], "atoms_ang": ["N 2.995 -0.021 2.130", "Ti 1.476 -1.506 2.107", "N -1.440 -1.473 4.262", "Ti 1.495 1.473 2.133", "N -1.465 1.435 4.254", "Ti -3.000 0.015 4.255", "N -0.002 -0.034 6.294", "Ti 2.995 -0.028 0.013", "N -0.002 -0.028 2.187", "Ti -1.480 -1.506 2.107", "N 1.435 -1.473 4.262", "Ti -1.500 1.473 2.133", "N 1.460 1.435 4.254", "Ti -0.002 -0.021 4.251", "N -3.000 -0.018 6.369", "Cu -0.002 0.248 -0.181"]}}, "path_r2SCAN": {"columns": ["strain_percent", "stress_GPa", "energy_meV_per_atom", "volume_change_percent", "strain_along_x_percent", "strain_along_y_percent", "the_Cu–N_bond_that_stretches_most_ang"], "rows": ["0.0 | 0.0 | 0.0 | 0.0 | 0.0 | 0.0 | 2.384", "1.0 | 3.37 | 1.0 | 0.4 | -0.3 | -0.3 | 2.479", "2.5 | 8.12 | 6.2 | 1.2 | -0.6 | -0.7 | 2.594", "5.0 | 14.9 | 23.4 | 2.6 | -1.1 | -1.2 | 2.742", "6.2 | 17.1 | 35.0 | 3.3 | -1.4 | -1.4 | 2.811", "7.5 | 18.5 | 47.9 | 4.1 | -1.6 | -1.6 | 2.875", "8.8 | 18.8 | 61.4 | 4.9 | -1.8 | -1.8 | 2.939", "9.4 | 18.8 | 68.3 | 5.3 | -1.9 | -1.9 | 2.968", "10.0 | 17.6 | 74.5 | 5.6 | -2.0 | -2.0 | 2.987"]}, "path_PBEsol_strain_percent_and_stress_GPa": "0.0 -0.02; 1.0 3.39; 2.5 8.42; 5.0 15.8; 6.2 18.3; 7.5 20.0; 8.8 21.0; 10.0 21.1; 10.6 20.9; 11.2 19.2; 12.5 18.1", "path_RPBE_strain_percent_and_stress_GPa": "0.0 0.0; 1.0 2.84; 2.5 6.79; 5.0 12.1; 6.2 13.7; 7.5 14.7; 8.2 14.8; 8.8 14.7; 9.1 14.0; 9.4 13.7; 10.0 13.1", "at_the_highest_stress_r2SCAN": {"space_group": "Cm (8)", "stresses_xx_yy_zz_yz_xz_xy_GPa_tension_positive": [0.01, 0.0, 18.8, 0.0, 0.0, 0.0], "bonds_in_the_cell_with_their_lengths_unstrained_and_here_ang": ["1 Cu–N: 2.38 to 2.94", "2 Ti–N: 2.16 to 2.60", "1 Ti–N: 2.13 to 2.42", "2 Ti–N: 2.12 to 2.39", "1 Ti–N: 2.13 to 2.40", "1 Ti–N: 2.04 to 2.22", "2 Cu–N: 2.03 to 2.12", "15 more sets", "2 Ti–N: 2.16 to 2.09", "2 Ti–N: 2.16 to 2.08", "2 Cu–N: 2.38 to 2.26"], "structure": {"cell_ang": [[5.889, 0.0, 0.0], [-2.944, 2.946, 4.619], [-2.944, -2.946, 4.605]], "atoms_ang": ["N 2.942 -0.015 2.309", "Ti 1.463 -1.472 2.152", "N -1.444 -1.457 4.748", "Ti 1.470 1.465 2.298", "N -1.455 1.439 4.690", "Ti -2.947 -0.015 4.729", "N -0.002 0.002 6.795", "Ti 2.942 -0.009 0.105", "N -0.002 -0.014 2.502", "Ti -1.468 -1.472 2.152", "N 1.439 -1.457 4.748", "Ti -1.475 1.465 2.298", "N 1.451 1.439 4.690", "Ti -0.002 -0.040 4.574", "N -2.947 0.001 6.924", "Cu -0.002 0.110 -0.434"]}}, "notes_on_the_results": {"doubts": ["The guest's cell distorts with no load, and only one of that distortion's orientations to the load was followed.", "The pure host kept the undistorted site's symmetry, so part of the change may be from a soft phonon that only the guest's cell could take up."]}, "run_times": ["r²SCAN relaxation of the crystal, in VASP, 2 runs (2 atoms): 29 to 165 s each on 16 vCPUs (AMD EPYC).", "r²SCAN relaxations of the crystal with its guest, in VASP (16 atoms): 5,522 s on 32 vCPUs (Intel Xeon).", "r²SCAN relaxations along the path, in VASP, 14 runs (16 atoms): 751 to 4,437 s each on 32 vCPUs (AMD EPYC, Intel Xeon).", "r²SCAN relaxations along the path, in VASP (2 atoms): 440 s on 16 vCPUs (AMD EPYC).", "r²SCAN phonons and stiffness of the unstrained crystal, in VASP (32 atoms): 1,745 s on 32 vCPUs (AMD EPYC).", "r²SCAN phonons and stiffness of the strained crystal, in VASP, 3 runs (32 atoms): 2,077 to 3,383 s each on 32 vCPUs (AMD EPYC, Intel Xeon).", "r²SCAN relaxation of the crystal, in VASP (16 atoms): 122 s on 32 vCPUs (AMD EPYC).", "r²SCAN single point at the peak, and a trial of moments, in VASP (16 atoms): 2,290 s on 32 vCPUs (AMD EPYC).", "PBEsol relaxation of the crystal, in VASP, 2 runs (16 atoms): 198 to 634 s each on 32 vCPUs (AMD EPYC).", "PBEsol relaxations along the path, in VASP, 10 runs (16 atoms): 1,210 to 2,394 s each on 32 vCPUs (AMD EPYC, Intel Xeon).", "RPBE relaxation of the crystal, in VASP, 2 runs (16 atoms): 113 to 713 s each on 32 vCPUs (AMD EPYC).", "RPBE relaxations along the path, in VASP, 13 runs (16 atoms): 800 to 2,533 s each on 32 vCPUs (AMD EPYC, Intel Xeon)."]}